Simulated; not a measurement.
{"series": "On the (100) face of a rock-salt oxide, a metal atom takes 2 Cl and then 2 PMe₃", "what_changes": "the compound", "about": "These values are gathered from the members' own records, and the series may have further members that aren't given here. A pair of members is compared in the methods that have both. The methods disagree on it if two put it in opposite orders, each by more than any stated margin, and it's otherwise too close to tell if one is within that margin. Signs are counted likewise. A percentage is null where the mean size is within the margin. Agreement between methods doesn't show that they're right.", "quantities": [{"quantity": "the energy to take up the last ligand, in eV", "methods_and_checks": ["A model of a step in thermal atomic layer etching. Materials and reagents are varied systematically, so this pair needn't be a known or workable etch. Each value is the energy of its equation's right side less the left, so a large positive one is a very unfavourable step. What isn't in square brackets is a gas. Each gas is the one written molecule, though some would condense or form dimers, as those of Al and Ga do strongly. Plane-wave PAW DFT, with no zero-point terms. Learned potentials proposed the structures, r²SCAN+rVV10 converged them, and any other method is a single point on those. RPBE has no dispersion term, so can put a state that dispersion binds, as it does a large adsorbed molecule, far too high. This sort of step hasn't been checked against measurements on surfaces. With two or more ligands on the atom, one search alone can miss a far lower form. "], "members": [{"member": "CoO", "note": "[Co with 2 Cl and 1 PMe₃, 2 H] + PMe₃ → [Co with 2 Cl and 2 PMe₃, 2 H]. With 2 Cl and 2 PMe₃, a form with a ligand on a neighbouring atom may lie lower. With 2 Cl and 2 PMe₃, the Co atom has moved 3.2 Å from its site, and is already partly removed. PMe₃ is trimethylphosphine. HSE06-D3(BJ) and rev-vdW-DF2 are less sure here. Its own record lists a doubt.", "r²SCAN+rVV10": -0.75, "HSE06-D3(BJ)": -0.71, "rev-vdW-DF2": -0.78, "RPBE": 0.11}, {"member": "MgO", "note": "[Mg with 2 Cl and 1 PMe₃, 2 H] + PMe₃ → [Mg with 2 Cl and 2 PMe₃, 2 H]. With 2 Cl and 2 PMe₃, the Mg atom has moved 2.9 Å from its site, and is already partly removed. PMe₃ is trimethylphosphine. By a learned potential, the surface with 2 Cl and 2 PMe₃ on its Mg atom and 2 H on its O atoms is metastable by about 0.7 eV.", "r²SCAN+rVV10": -0.58, "HSE06-D3(BJ)": -0.67, "rev-vdW-DF2": -0.47, "RPBE": 0.32, "ωB97M-V": -0.66}, {"member": "NiO", "note": "[Ni with 2 Cl and 1 PMe₃, 2 H] + PMe₃ → [Ni with 2 Cl and 2 PMe₃, 2 H]. With 2 Cl and 2 PMe₃, a form with a ligand on a neighbouring atom may lie lower. With 2 Cl and 2 PMe₃, the Ni atom has moved 3.2 Å from its site, and is already partly removed. PMe₃ is trimethylphosphine. HSE06-D3(BJ) is less sure here.", "r²SCAN+rVV10": -0.83, "HSE06-D3(BJ)": -0.71, "rev-vdW-DF2": -0.85, "RPBE": 0.02}], "agreement": {"margin": 0.03, "all methods but RPBE": {"on_each_member's_sign": {"agree": 3, "disagree": 0}, "on_each_pair's_order": {"agree": 2, "disagree": 0, "too_close_to_tell": 1}}, "all methods": {"on_each_member's_sign": {"agree": 0, "disagree": 2, "too_close_to_tell": 1}, "on_each_pair's_order": {"agree": 2, "disagree": 0, "too_close_to_tell": 1}}, "HSE06-D3(BJ) against r²SCAN+rVV10": {"on_each_member's_sign": {"agree": 3, "disagree": 0}, "on_each_pair's_order": {"agree": 2, "disagree": 0, "too_close_to_tell": 1}, "mean_difference": 0.0233, "mean_absolute_difference_as_percent_of_the_mean_size": 11.6, "mean_absolute_difference_in_changes_between_members_as_percent_of_their_mean_size": 84.0}, "rev-vdW-DF2 against r²SCAN+rVV10": {"on_each_member's_sign": {"agree": 3, "disagree": 0}, "on_each_pair's_order": {"agree": 3, "disagree": 0}, "mean_difference": 0.02, "mean_absolute_difference_as_percent_of_the_mean_size": 7.4, "mean_absolute_difference_in_changes_between_members_as_percent_of_their_mean_size": 56.0}, "RPBE against r²SCAN+rVV10": {"on_each_member's_sign": {"agree": 0, "disagree": 2, "too_close_to_tell": 1}, "on_each_pair's_order": {"agree": 3, "disagree": 0}, "mean_difference": 0.87, "mean_absolute_difference_as_percent_of_the_mean_size": 120.8, "mean_absolute_difference_in_changes_between_members_as_percent_of_their_mean_size": 20.0}}}, {"quantity": "the energy for the atom to leave with its ligands, in eV", "methods_and_checks": ["A model of a step in thermal atomic layer etching. Materials and reagents are varied systematically, so this pair needn't be a known or workable etch. Each value is the energy of its equation's right side less the left, so a large positive one is a very unfavourable step. What isn't in square brackets is a gas. Each gas is the one written molecule, though some would condense or form dimers, as those of Al and Ga do strongly. Plane-wave PAW DFT, with no zero-point terms. Learned potentials proposed the structures, r²SCAN+rVV10 converged them, and any other method is a single point on those. RPBE has no dispersion term, so can put a state that dispersion binds, as it does a large adsorbed molecule, far too high. This sort of step hasn't been checked against measurements on surfaces. With two or more ligands on the atom, one search alone can miss a far lower form. "], "members": [{"member": "CoO", "note": "[Co with 2 Cl and 2 PMe₃, 2 H] → [vacancy, 2 H] + CoCl₂(PMe₃)₂. With 2 Cl and 2 PMe₃, a form with a ligand on a neighbouring atom may lie lower. With 2 Cl and 2 PMe₃, the Co atom has moved 3.2 Å from its site, and is already partly removed. In r²SCAN+rVV10 another spin of CoCl₂(PMe₃)₂ lies within 0.3 eV, which the other methods didn't calculate and may prefer. HSE06-D3(BJ) and rev-vdW-DF2 are less sure here. Its own record lists a doubt.", "r²SCAN+rVV10": 2.51, "HSE06-D3(BJ)": 2.48, "rev-vdW-DF2": 2.35, "RPBE": -0.12}, {"member": "MgO", "note": "[Mg with 2 Cl and 2 PMe₃, 2 H] → [vacancy, 2 H] + MgCl₂(PMe₃)₂. With 2 Cl and 2 PMe₃, the Mg atom has moved 2.9 Å from its site, and is already partly removed. By a learned potential, the surface with 2 Cl and 2 PMe₃ on its Mg atom and 2 H on its O atoms is metastable by about 0.7 eV.", "r²SCAN+rVV10": 2.73, "HSE06-D3(BJ)": 3.36, "rev-vdW-DF2": 2.29, "RPBE": 0.24, "ωB97M-V": 2.89}, {"member": "NiO", "note": "[Ni with 2 Cl and 2 PMe₃, 2 H] → [vacancy, 2 H] + NiCl₂(PMe₃)₂. With 2 Cl and 2 PMe₃, a form with a ligand on a neighbouring atom may lie lower. With 2 Cl and 2 PMe₃, the Ni atom has moved 3.2 Å from its site, and is already partly removed. In r²SCAN+rVV10 another spin of NiCl₂(PMe₃)₂ lies within 0.3 eV, which the other methods didn't calculate and may prefer. The Ni ion's spin changes, on which methods differ much. HSE06-D3(BJ) is less sure here.", "r²SCAN+rVV10": 2.34, "HSE06-D3(BJ)": 2.54, "rev-vdW-DF2": 1.54, "RPBE": -0.56}], "agreement": {"margin": 0.03, "all methods but RPBE": {"on_each_member's_sign": {"agree": 3, "disagree": 0}, "on_each_pair's_order": {"agree": 1, "disagree": 2}}, "all methods": {"on_each_member's_sign": {"agree": 1, "disagree": 2}, "on_each_pair's_order": {"agree": 1, "disagree": 2}}, "HSE06-D3(BJ) against r²SCAN+rVV10": {"on_each_member's_sign": {"agree": 3, "disagree": 0}, "on_each_pair's_order": {"agree": 2, "disagree": 1}, "mean_difference": 0.267, "mean_absolute_difference_as_percent_of_the_mean_size": 11.3, "mean_absolute_difference_in_changes_between_members_as_percent_of_their_mean_size": 169.2}, "rev-vdW-DF2 against r²SCAN+rVV10": {"on_each_member's_sign": {"agree": 3, "disagree": 0}, "on_each_pair's_order": {"agree": 2, "disagree": 1}, "mean_difference": -0.467, "mean_absolute_difference_as_percent_of_the_mean_size": 18.5, "mean_absolute_difference_in_changes_between_members_as_percent_of_their_mean_size": 164.1}, "RPBE against r²SCAN+rVV10": {"on_each_member's_sign": {"agree": 1, "disagree": 2}, "on_each_pair's_order": {"agree": 3, "disagree": 0}, "mean_difference": -2.67, "mean_absolute_difference_as_percent_of_the_mean_size": 105.8, "mean_absolute_difference_in_changes_between_members_as_percent_of_their_mean_size": 105.1}}}, {"quantity": "the energy of the whole removal from this site, in eV", "methods_and_checks": ["A model of a step in thermal atomic layer etching. Materials and reagents are varied systematically, so this pair needn't be a known or workable etch. Each value is the energy of its equation's right side less the left, so a large positive one is a very unfavourable step. What isn't in square brackets is a gas. Each gas is the one written molecule, though some would condense or form dimers, as those of Al and Ga do strongly. Plane-wave PAW DFT, with no zero-point terms. Learned potentials proposed the structures, r²SCAN+rVV10 converged them, and any other method is a single point on those. RPBE has no dispersion term, so can put a state that dispersion binds, as it does a large adsorbed molecule, far too high. This sort of step hasn't been checked against measurements on surfaces. With two or more ligands on the atom, one search alone can miss a far lower form. "], "members": [{"member": "CoO", "note": "[surface] + 2 HCl + 2 PMe₃ → [vacancy, 2 H] + CoCl₂(PMe₃)₂. In r²SCAN+rVV10 another spin of CoCl₂(PMe₃)₂ lies within 0.3 eV, which the other methods didn't calculate and may prefer. HSE06-D3(BJ) and rev-vdW-DF2 are less sure here. Its own record lists a doubt.", "r²SCAN+rVV10": -2.94, "HSE06-D3(BJ)": -2.54, "rev-vdW-DF2": -3.4, "RPBE": -2.79}, {"member": "MgO", "note": "[surface] + 2 HCl + 2 PMe₃ → [vacancy, 2 H] + MgCl₂(PMe₃)₂.", "r²SCAN+rVV10": -1.11, "HSE06-D3(BJ)": -0.97, "rev-vdW-DF2": -0.89, "RPBE": -0.68, "ωB97M-V": -0.94}, {"member": "NiO", "note": "[surface] + 2 HCl + 2 PMe₃ → [vacancy, 2 H] + NiCl₂(PMe₃)₂. In r²SCAN+rVV10 another spin of NiCl₂(PMe₃)₂ lies within 0.3 eV, which the other methods didn't calculate and may prefer. The Ni ion's spin changes, on which methods differ much. HSE06-D3(BJ) is less sure here.", "r²SCAN+rVV10": -2.69, "HSE06-D3(BJ)": -2.3, "rev-vdW-DF2": -3.29, "RPBE": -2.5, "ωB97M-V": -2.07}], "agreement": {"margin": 0.03, "all methods but RPBE": {"on_each_member's_sign": {"agree": 3, "disagree": 0}, "on_each_pair's_order": {"agree": 3, "disagree": 0}}, "all methods": {"on_each_member's_sign": {"agree": 3, "disagree": 0}, "on_each_pair's_order": {"agree": 3, "disagree": 0}}, "HSE06-D3(BJ) against r²SCAN+rVV10": {"on_each_member's_sign": {"agree": 3, "disagree": 0}, "on_each_pair's_order": {"agree": 3, "disagree": 0}, "mean_difference": 0.31, "mean_absolute_difference_as_percent_of_the_mean_size": 13.8, "mean_absolute_difference_in_changes_between_members_as_percent_of_their_mean_size": 14.2}, "rev-vdW-DF2 against r²SCAN+rVV10": {"on_each_member's_sign": {"agree": 3, "disagree": 0}, "on_each_pair's_order": {"agree": 3, "disagree": 0}, "mean_difference": -0.28, "mean_absolute_difference_as_percent_of_the_mean_size": 19.0, "mean_absolute_difference_in_changes_between_members_as_percent_of_their_mean_size": 44.8}, "ωB97M-V against r²SCAN+rVV10": {"on_each_member's_sign": {"agree": 2, "disagree": 0}, "on_each_pair's_order": {"agree": 1, "disagree": 0}, "mean_difference": 0.395, "mean_absolute_difference_as_percent_of_the_mean_size": 20.8, "mean_absolute_difference_in_changes_between_members_as_percent_of_their_mean_size": 28.5}, "RPBE against r²SCAN+rVV10": {"on_each_member's_sign": {"agree": 3, "disagree": 0}, "on_each_pair's_order": {"agree": 3, "disagree": 0}, "mean_difference": 0.257, "mean_absolute_difference_as_percent_of_the_mean_size": 11.4, "mean_absolute_difference_in_changes_between_members_as_percent_of_their_mean_size": 15.3}}}, {"quantity": "the energy of the whole removal from the bulk crystal, in eV", "methods_and_checks": ["A model of a step in thermal atomic layer etching. Materials and reagents are varied systematically, so this pair needn't be a known or workable etch. Each value is the energy of its equation's right side less the left, so a large positive one is a very unfavourable step. What isn't in square brackets is a gas. Each gas is the one written molecule, though some would condense or form dimers, as those of Al and Ga do strongly. Plane-wave PAW DFT, with no zero-point terms. Learned potentials proposed the structures, r²SCAN+rVV10 converged them, and any other method is a single point on those. RPBE has no dispersion term, so can put a state that dispersion binds, as it does a large adsorbed molecule, far too high. This sort of step hasn't been checked against measurements on surfaces. With two or more ligands on the atom, one search alone can miss a far lower form. "], "members": [{"member": "CoO", "note": "[Co's share of the crystal] + 2 HCl + 2 PMe₃ → CoCl₂(PMe₃)₂ + H₂O. In r²SCAN+rVV10 another spin of CoCl₂(PMe₃)₂ lies within 0.3 eV, which the other methods didn't calculate and may prefer. Its own record lists a doubt.", "r²SCAN+rVV10": -2.28, "HSE06-D3(BJ)": -2.24, "rev-vdW-DF2": -2.4, "RPBE": -2.6}, {"member": "MgO", "note": "[Mg's share of the crystal] + 2 HCl + 2 PMe₃ → MgCl₂(PMe₃)₂ + H₂O.", "r²SCAN+rVV10": -0.66, "HSE06-D3(BJ)": -0.61, "rev-vdW-DF2": -0.63, "RPBE": -0.9, "ωB97M-V": -0.55}, {"member": "NiO", "note": "[Ni's share of the crystal] + 2 HCl + 2 PMe₃ → NiCl₂(PMe₃)₂ + H₂O. In r²SCAN+rVV10 another spin of NiCl₂(PMe₃)₂ lies within 0.3 eV, which the other methods didn't calculate and may prefer. The Ni ion's spin changes, on which methods differ much.", "r²SCAN+rVV10": -2.27, "HSE06-D3(BJ)": -2.09, "rev-vdW-DF2": -2.96, "RPBE": -2.8, "ωB97M-V": -1.82}], "agreement": {"margin": 0.03, "all methods but RPBE": {"on_each_member's_sign": {"agree": 3, "disagree": 0}, "on_each_pair's_order": {"agree": 2, "disagree": 1}}, "all methods": {"on_each_member's_sign": {"agree": 3, "disagree": 0}, "on_each_pair's_order": {"agree": 2, "disagree": 1}}, "HSE06-D3(BJ) against r²SCAN+rVV10": {"on_each_member's_sign": {"agree": 3, "disagree": 0}, "on_each_pair's_order": {"agree": 2, "disagree": 0, "too_close_to_tell": 1}, "mean_difference": 0.09, "mean_absolute_difference_as_percent_of_the_mean_size": 5.2, "mean_absolute_difference_in_changes_between_members_as_percent_of_their_mean_size": 8.6}, "rev-vdW-DF2 against r²SCAN+rVV10": {"on_each_member's_sign": {"agree": 3, "disagree": 0}, "on_each_pair's_order": {"agree": 2, "disagree": 0, "too_close_to_tell": 1}, "mean_difference": -0.26, "mean_absolute_difference_as_percent_of_the_mean_size": 16.1, "mean_absolute_difference_in_changes_between_members_as_percent_of_their_mean_size": 44.4}, "ωB97M-V against r²SCAN+rVV10": {"on_each_member's_sign": {"agree": 2, "disagree": 0}, "on_each_pair's_order": {"agree": 1, "disagree": 0}, "mean_difference": 0.28, "mean_absolute_difference_as_percent_of_the_mean_size": 19.1, "mean_absolute_difference_in_changes_between_members_as_percent_of_their_mean_size": 21.1}, "RPBE against r²SCAN+rVV10": {"on_each_member's_sign": {"agree": 3, "disagree": 0}, "on_each_pair's_order": {"agree": 2, "disagree": 0, "too_close_to_tell": 1}, "mean_difference": -0.363, "mean_absolute_difference_as_percent_of_the_mean_size": 20.9, "mean_absolute_difference_in_changes_between_members_as_percent_of_their_mean_size": 17.9}}}]}